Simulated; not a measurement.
{"formula": "Ba5Bi2O9(O2)", "space_group": "C2", "property": "pair of antisites", "of": {"defect": "Ba and Bi on each other's sites", "charge": 0}, "method": {"name": "r²SCAN supercell, relaxed in a fixed cell", "program": "dft", "known_error": "It wasn't checked against measurement; in our tests larger cells changed it by up to 0.52 eV, and may change it by more where the two atoms aren't neighbours or leave their sites."}, "notes": ["Only the neutral defect was calculated, though in a crystal with a gap a charged one may cost less.", "An element's sites are numbered in the order in which the structure lists them.", "The values leave out spin–orbit coupling.", "The remaining notes are on the crystal's structure and ground state.", "The gap in r²SCAN is typically 20 to 30% too narrow, by our tests."], "caution": "Some of these results are doubtful; see the notes after them.", "values": {"energy_to_exchange_two_nearby_atoms_eV": null}, "structure": {"cell": {"a": 6.207, "b": 10.704, "c": 18.753, "beta": 93.01}, "sites": [["Ba", "2a", 0, 0, 0], ["Ba", "2b", 0, 0.3179, 0.5], ["Ba", "4c", 0.002, 0.6572, 0.617], ["Ba", "4c", 0.0019, 0.6565, 0.1172], ["Ba", "4c", 0.0081, 0.3168, 0.727], ["Ba", "4c", 0.0135, 0.9897, 0.2267], ["Bi", "4c", 0.0183, 0.3265, 0.9196], ["Bi", "4c", 0.0157, 0.9897, 0.4196], ["O", "2a", 0, 0.478, 0], ["O", "2b", 0, 0.8367, 0.5], ["O", "4c", 0.039, 0.1608, 0.3733], ["O", "4c", 0.0454, 0.1582, 0.8701], ["O", "4c", 0.0886, 0.7074, 0.2512], ["O", "4c", 0.1194, 0.6368, 0.7516], ["O", "4c", 0.1925, 0.4107, 0.1524], ["O", "4c", 0.206, 0.9146, 0.652], ["O", "4c", 0.2189, 0.4135, 0.6236], ["O", "4c", 0.2127, 0.9045, 0.1204], ["O", "4c", 0.2255, 0.0591, 0.5104], ["O", "4c", 0.2237, 0.2547, 0.0118]], "relaxed_in": "r²SCAN", "starting_structure": "a guess, made by putting other elements into another crystal's structure, and relaxing or resizing it with learned potentials"}, "ground_state": {"method": "r²SCAN", "program": "dft", "energy_above_hull_meV_per_atom": 5, "magnetic_order": "none"}, "notes_on_the_results": {"notes": ["Those differ slightly, which adds to the error of any difference between the runs, and can by itself fail a check.", "Its energy isn't settled. Of the 61 atoms over 5.0 Å away, it moves 7 by more than the 0.5 Å that is allowed. The largest such move is O's 0.68 Å, so the supercell may be too small for it, or the crystal unstable. In a supercell of 108 atoms that repeats every 10.7 Å, the calculation gave 2.97 eV for the exchange of Ba5–Bi2 (4.45 Å). The swap is set against the supercell relaxed without it, which lies 0.06 eV under the undistorted crystal. A lone swap's energy in this crystal may be very different, so nothing here counts as a value. A learned potential (PET-OMat) finds the crystal itself ready to distort, as DFT does, so DFT started from the undistorted crystal. Other minima weren't looked for, and one may be lower."]}, "run_times": {"this_property": ["The learned potential PET-OMat, relaxations of a supercell with an antisite pair (108 atoms, 26 defect positions): 5.2 min on 16 vCPUs (AMD EPYC).", "r²SCAN relaxation in a fixed cell, 45 runs (108 atoms, 3 k-points): from 58 s (11 steps) to 8.3 min (spin-polarised, 19 steps) on 16 vCPUs (Intel Xeon), summing to 3.3 h.", "r²SCAN single point, 64 runs: from 24 s (36 atoms, 27 k-points) to 3.3 min (108 atoms, 3 k-points, spin-polarised) on 16 vCPUs, summing to 88 min.", "r²SCAN single point (36 atoms, 9 k-points): 31 s on 4 vCPUs (Intel Xeon).", "r²SCAN single point, 9 runs (108 atoms, 3 k-points, spin-polarised): 2.8 to 28 min each on 16 vCPUs (Intel Xeon), summing to 62 min.", "Together these used 94 vCPU-hours.", "Its runs, timed or not, include those on the perfect crystal."]}}